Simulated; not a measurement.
{"formula": "Rb2CeNi3S6", "space_group": "Fmmm", "property": "orbital make-up of the electronic states", "method": {"name": "r²SCAN, with Löwdin's projections of the states", "program": "our DFT code", "known_error": "In our tests on 61 crystals, our DFT code and VASP agreed within 0.05 eV on a centre and 1 point on a share nine times in ten, but another choice of orbitals often changes a share by 10 to 60% of itself, and typically moves a centre by 0.1 eV, or by 0.3 for an early metal's d and 0.7 for a metal's p."}, "notes": ["Our DFT code projects the states on free atoms' orbitals, made orthogonal by Löwdin's method, and our own script averages over energy, so counts and shares are approximate.", "A shell's centre is the mean energy of the middle 80% of its filled states, over all its element's atoms, and its marks are the means around their 10% and 90% points. Its count includes its share of the bonds, so a formally empty shell has one too.", "Energies are from the valence-band top, and states are counted down to −12 eV, or −17 for Rb 4p, Ce 5d and S 3p. A shell may have gaps between its marks, so its centre is a mean and needn't be a level. Weight in a distant band can pull a mark far out, and the centre too.", "The shares of the highest filled and the lowest empty state are means over any states that are degenerate with them. Those within 0.3 eV can differ, since a flatter band nearby can outweigh that state.", "The rest of the states lies in shells that aren't named, such as most elements' outer s, or in no orbital, as between the atoms. Most metals' empty p shells aren't projected on, so their neighbours' counts and shares take in part of that weight.", "The d shell of Ce is wide enough to take in part of the neighbours' states, so its weight in the filled states can be too high.", "These states are calculated without spin–orbit coupling, which would split Ce 4f and Rb 4p.", "The remaining notes are on the crystal's structure and ground state.", "r²SCAN leaves the 4f electron of trivalent Ce at the Fermi level, which can make an insulator a metal. A partly filled 4f shell has several states in r²SCAN, and a calculation can end in one that is up to 0.1 eV per atom above the lowest."], "caution": "The crystal's structure or ground state is in some doubt; see the notes after the results.", "structure": {"cell": {"a": 9.541, "b": 14.47, "c": 16.572}, "sites": [["Rb", "8f", 0.25, 0.25, 0.25], ["Rb", "8h", 0, 0.2094, 0], ["Ce", "8i", 0, 0, 0.3332], ["Ni", "8g", 0.308, 0, 0], ["Ni", "16n", 0.154, 0, 0.1517], ["S", "16m", 0, 0.1037, 0.1925], ["S", "32p", 0.2073, 0.1042, 0.4039]], "relaxed_in": "r²SCAN", "starting_structure": "a guess, made by putting other elements into another crystal's structure, and relaxing or resizing it with learned potentials"}, "values": {"filled_shells": {"Rb 4p": {"electrons_per_atom": 6.0, "centre_eV": -10.81, "lower_mark_eV": -10.9, "upper_mark_eV": -10.7}, "Ce 5d": {"electrons_per_atom": 2.2, "centre_eV": null, "lower_mark_eV": null, "upper_mark_eV": -0.8}, "Ce 4f": {"electrons_per_atom": 1.0, "centre_eV": -0.92, "lower_mark_eV": -3.0, "upper_mark_eV": -0.1}, "Ni 3d": {"electrons_per_atom": 8.7, "centre_eV": -1.45, "lower_mark_eV": -3.8, "upper_mark_eV": -0.3}, "S 3p": {"electrons_per_atom": 4.7, "centre_eV": -2.97, "lower_mark_eV": -4.8, "upper_mark_eV": -0.8}}, "shares_within_0.3_eV_of_the_valence_band_top_percent": {"Ni 3d": 59, "S 3p": 30, "Ce 4f": 8, "Ce 5d": 1, "the rest": 2}, "shares_within_0.3_eV_of_the_conduction_band_bottom_percent": {"Ce 4f": 89, "Ni 3d": 5, "S 3p": 5, "Ce 5d": 1, "the rest": 1}, "shares_of_the_highest_filled_state_percent": {"Ni 3d": 41, "S 3p": 37, "Ce 4f": 19, "Ce 5d": 2, "the rest": 2}, "shares_of_the_lowest_empty_state_percent": {"Ce 4f": 92, "Ni 3d": 2, "Ce 5d": 2, "the rest": 4}}, "ground_state": {"method": "r²SCAN", "program": "our DFT code", "energy_above_hull_meV_per_atom": 4, "magnetic_order": "none"}, "notes_on_the_results": {"notes": ["Part of Ce 5d lies far down, among the s bands, which pull its lower mark down to −12.5 eV, and can pull its centre too, which comes out at −3.81 eV, so neither is given as a value.", "The highest energy at which Rb 4p holds most of the states is −10.64 eV, and the next band begins 5.10 eV above that.", "The remaining notes are on the crystal's structure and ground state.", "At its size, the gap in r²SCAN is typically 20 to 40% too narrow, by our tests, and can be under half the real one.", "Its Ce comes out tetravalent, with no moment, which is doubtful in a compound without N, O, F or Cl: in our tests Ce was trivalent in all 30 such compounds that had a gap and a measured structure, though most of their formulas ask for that. So the real crystal, if it exists, may have moments on Ce, and then a narrower gap or none, whatever the method's usual error."]}, "run_times": {"this_property": ["Our DFT code, r²SCAN single point with density of states (24 atoms, 4×4×4 k-mesh, 8×8×8 k-mesh for the density of states): 1.7 min on 16 vCPUs (Intel Xeon)."]}}